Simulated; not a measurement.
{"series": "Ordered monolayers: R = butyl; bare Mo(110); 3.58 molecules per nm²", "what_changes": "the head", "about": "These values are gathered from the members' own records, and the series may have further members that aren't given here. A pair of members is compared in the methods that have both. The methods disagree on it if two put it in opposite orders, each by more than any stated margin, and it's otherwise too close to tell if one is within that margin. Signs are counted likewise. A percentage is null where the mean size is within the margin. Agreement between methods doesn't show that they're right.", "quantities": [{"quantity": "the energy of the equation, per molecule, in eV", "methods_and_checks": ["Plane-wave PAW DFT in VASP 6.6.1, at 0 K with no vibrations. rev-vdW-DF2 relaxed the structures, and r²SCAN+rVV10, optB88-vdW and BEEF-vdW are single points on those. These calculations missed our marks against measured monolayers, as their changes of work function are off by 69 to 87%, mostly too negative, and their energies are unchecked. A second, harder search of 55 random layers found a packing over 0.1 eV lower for 3 of them, by up to 0.3 eV (16%). It moved their changes of work function, which depend strongly on the packing, by about 0.14 eV (12%) on average, and by up to 1.6 eV."], "members": [{"member": "R–COOH → RCOO* + ½ H₂", "note": "A carboxylate has bent over, and binds through its carbon too, with two single C–O bonds. Its dipole is unlike the upright form's.", "rev-vdW-DF2": -2.64, "r²SCAN+rVV10": -2.78, "optB88-vdW": -2.77, "BEEF-vdW": -2.02}, {"member": "R–C≡CH → RCC* + ½ H₂", "rev-vdW-DF2": -3.75, "r²SCAN+rVV10": -4.01, "optB88-vdW": -3.68, "BEEF-vdW": -3.23}, {"member": "R–NH₂ → RNH₂*", "rev-vdW-DF2": -1.39, "r²SCAN+rVV10": -1.47, "optB88-vdW": -1.51, "BEEF-vdW": -0.99}, {"member": "R–OH → RO* + ½ H₂", "rev-vdW-DF2": -2.02, "r²SCAN+rVV10": -2.11, "optB88-vdW": -2.19, "BEEF-vdW": -1.65}, {"member": "R–PO(OH)₂ → RPO₃* + H₂", "rev-vdW-DF2": -3.62, "r²SCAN+rVV10": -3.8, "optB88-vdW": -3.85, "BEEF-vdW": -3.23}, {"member": "R–PO(OH)₂ → RPO₃H* + ½ H₂", "rev-vdW-DF2": -2.96, "r²SCAN+rVV10": -3.15, "optB88-vdW": -3.19, "BEEF-vdW": -2.52}, {"member": "R–SH → RS* + ½ H₂", "rev-vdW-DF2": -2.79, "r²SCAN+rVV10": -2.95, "optB88-vdW": -2.84, "BEEF-vdW": -2.41}, {"member": "R–SO₃H → RSO₃* + ½ H₂", "rev-vdW-DF2": -2.73, "r²SCAN+rVV10": -2.96, "optB88-vdW": -2.96, "BEEF-vdW": -2.33}], "agreement": {"margin": 0.1, "all methods": {"on_each_member's_sign": {"agree": 8, "disagree": 0}, "on_each_pair's_order": {"agree": 24, "disagree": 1, "too_close_to_tell": 3}}, "r²SCAN+rVV10 against rev-vdW-DF2": {"on_each_member's_sign": {"agree": 8, "disagree": 0}, "on_each_pair's_order": {"agree": 26, "disagree": 0, "too_close_to_tell": 2}, "mean_difference": -0.166, "mean_absolute_difference_as_percent_of_the_mean_size": 6.1, "mean_absolute_difference_in_changes_between_members_as_percent_of_their_mean_size": 8.3}, "optB88-vdW against rev-vdW-DF2": {"on_each_member's_sign": {"agree": 8, "disagree": 0}, "on_each_pair's_order": {"agree": 24, "disagree": 1, "too_close_to_tell": 3}, "mean_difference": -0.136, "mean_absolute_difference_as_percent_of_the_mean_size": 5.6, "mean_absolute_difference_in_changes_between_members_as_percent_of_their_mean_size": 13.2}, "BEEF-vdW against rev-vdW-DF2": {"on_each_member's_sign": {"agree": 8, "disagree": 0}, "on_each_pair's_order": {"agree": 25, "disagree": 0, "too_close_to_tell": 3}, "mean_difference": 0.44, "mean_absolute_difference_as_percent_of_the_mean_size": 16.1, "mean_absolute_difference_in_changes_between_members_as_percent_of_their_mean_size": 10.2}}}, {"quantity": "the change of work function, in eV", "methods_and_checks": ["Plane-wave PAW DFT in VASP 6.6.1, at 0 K with no vibrations. rev-vdW-DF2 relaxed the structures, and r²SCAN+rVV10, optB88-vdW and BEEF-vdW are single points on those. These calculations missed our marks against measured monolayers, as their changes of work function are off by 69 to 87%, mostly too negative, and their energies are unchecked. A second, harder search of 55 random layers found a packing over 0.1 eV lower for 3 of them, by up to 0.3 eV (16%). It moved their changes of work function, which depend strongly on the packing, by about 0.14 eV (12%) on average, and by up to 1.6 eV."], "members": [{"member": "R–COOH → RCOO* + ½ H₂", "note": "A carboxylate has bent over, and binds through its carbon too, with two single C–O bonds. Its dipole is unlike the upright form's.", "rev-vdW-DF2": -0.94, "r²SCAN+rVV10": -1.0, "optB88-vdW": -0.88, "BEEF-vdW": -0.76}, {"member": "R–C≡CH → RCC* + ½ H₂", "rev-vdW-DF2": -0.88, "r²SCAN+rVV10": -0.92, "optB88-vdW": -0.85, "BEEF-vdW": -0.73}, {"member": "R–NH₂ → RNH₂*", "rev-vdW-DF2": -2.36, "r²SCAN+rVV10": -2.48, "optB88-vdW": -2.36, "BEEF-vdW": -2.3}, {"member": "R–OH → RO* + ½ H₂", "rev-vdW-DF2": -1.68, "r²SCAN+rVV10": -1.76, "optB88-vdW": -1.67, "BEEF-vdW": -1.58}, {"member": "R–PO(OH)₂ → RPO₃* + H₂", "rev-vdW-DF2": -1.88, "r²SCAN+rVV10": -1.93, "optB88-vdW": -1.83, "BEEF-vdW": -1.67}, {"member": "R–PO(OH)₂ → RPO₃H* + ½ H₂", "rev-vdW-DF2": -1.81, "r²SCAN+rVV10": -1.92, "optB88-vdW": -1.8, "BEEF-vdW": -1.69}, {"member": "R–SH → RS* + ½ H₂", "rev-vdW-DF2": -1.55, "r²SCAN+rVV10": -1.62, "optB88-vdW": -1.52, "BEEF-vdW": -1.41}, {"member": "R–SO₃H → RSO₃* + ½ H₂", "rev-vdW-DF2": -2.65, "r²SCAN+rVV10": -2.76, "optB88-vdW": -2.63, "BEEF-vdW": -2.49}], "agreement": {"margin": 0.3, "all methods": {"on_each_member's_sign": {"agree": 8, "disagree": 0}, "on_each_pair's_order": {"agree": 20, "disagree": 0, "too_close_to_tell": 8}}, "r²SCAN+rVV10 against rev-vdW-DF2": {"on_each_member's_sign": {"agree": 8, "disagree": 0}, "on_each_pair's_order": {"agree": 21, "disagree": 0, "too_close_to_tell": 7}, "mean_difference": -0.08, "mean_absolute_difference_as_percent_of_the_mean_size": 4.7, "mean_absolute_difference_in_changes_between_members_as_percent_of_their_mean_size": 4.9}, "optB88-vdW against rev-vdW-DF2": {"on_each_member's_sign": {"agree": 8, "disagree": 0}, "on_each_pair's_order": {"agree": 21, "disagree": 0, "too_close_to_tell": 7}, "mean_difference": 0.0262, "mean_absolute_difference_as_percent_of_the_mean_size": 1.5, "mean_absolute_difference_in_changes_between_members_as_percent_of_their_mean_size": 3.3}, "BEEF-vdW against rev-vdW-DF2": {"on_each_member's_sign": {"agree": 8, "disagree": 0}, "on_each_pair's_order": {"agree": 20, "disagree": 0, "too_close_to_tell": 8}, "mean_difference": 0.14, "mean_absolute_difference_as_percent_of_the_mean_size": 8.1, "mean_absolute_difference_in_changes_between_members_as_percent_of_their_mean_size": 7.7}}}]}